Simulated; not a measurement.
{"series": "Selective deposition: each precursor on a layer of nPrCOOH [butanoic acid] on bare W(110)", "what_changes": "the precursor", "about": "These values are gathered from the members' own records, and the series may have further members that aren't given here. A pair of members is compared in the methods that have both. The methods disagree on it if two put it in opposite orders, each by more than any stated margin, and it's otherwise too close to tell if one is within that margin. Signs are counted likewise. A percentage is null where the mean size is within the margin. Agreement between methods doesn't show that they're right.", "quantities": [{"quantity": "the whole precursor's adsorption energy on the full layer, in eV", "methods_and_checks": ["Plane-wave PAW DFT on slabs in the DFT code. Learned potentials proposed the structures, r²SCAN+rVV10 converged them, and any other method is a single point on those. Energies have no zero-point terms. Each member has the fastest of its searched reactions, by transition-state theory at 250 °C and 10 Pa, so the sort can change along the series. A product can fall back until its by-product leaves, or until a further step uses it up, which is assumed to take a second. An H atom that splits off an arriving molecule on a metal is assumed not to return. The layer is one packing in a small periodic cell, on an ideal slab, and a missing molecule repeats in every cell. A real layer has a range of gaps, and boundaries and dirt, and can spread aside to make room. A co-reactant can also change it, as by hydrolysing a silane's remaining ligands. So these numbers don't say whether a real film grows. No barrier in a layer has been checked against a measurement. Forty cases on layers were searched again, from another seed and with twice the effort. In r²SCAN+rVV10, 76 bound states moved by 0.06 eV on average (5% of the binding), and three were lower by 0.2 to 0.9 eV. 126 reactions' tops moved by 0.15 eV (13% of their mean distance from the gas's level): 12 were lower by 0.2 to 1.3 eV, and 14 higher by 0.2 to 1.0. So the fastest rate at 250 °C moved over a hundredfold on 17 of 75 faces. Both searches share their potentials and their rules for sites, and can miss the same path. These are calculated steps on ideal slabs, and no forecast of whether or where a film grows, even where the methods agree. A rule that we built on such steps called 22 of 50 published cases of selective deposition rightly (44%), where always saying “no selectivity” gets 25."], "members": [{"member": "Hf(NMe₂)₄ [tetrakis(dimethylamido)hafnium]", "r²SCAN+rVV10": -0.98, "rev-vdW-DF2": -0.78, "optB88-vdW": -1.2}, {"member": "HfCl₄ [hafnium tetrachloride]", "r²SCAN+rVV10": -1.37, "rev-vdW-DF2": -0.91, "optB88-vdW": -1.14}, {"member": "HfCp(NMe₂)₃ [(cyclopentadienyl)tris(dimethylamido)hafnium]", "r²SCAN+rVV10": -1.04, "rev-vdW-DF2": -0.88, "optB88-vdW": -1.33}, {"member": "MoCl₅ [molybdenum pentachloride]", "r²SCAN+rVV10": -1.86, "rev-vdW-DF2": -1.12, "optB88-vdW": -1.37}]}, {"quantity": "the energy of the fastest reaction's top on the full layer, from the reactants, in eV", "methods_and_checks": ["Plane-wave PAW DFT on slabs in the DFT code. Learned potentials proposed the structures, r²SCAN+rVV10 converged them, and any other method is a single point on those. Energies have no zero-point terms. Each member has the fastest of its searched reactions, by transition-state theory at 250 °C and 10 Pa, so the sort can change along the series. A product can fall back until its by-product leaves, or until a further step uses it up, which is assumed to take a second. An H atom that splits off an arriving molecule on a metal is assumed not to return. The layer is one packing in a small periodic cell, on an ideal slab, and a missing molecule repeats in every cell. A real layer has a range of gaps, and boundaries and dirt, and can spread aside to make room. A co-reactant can also change it, as by hydrolysing a silane's remaining ligands. So these numbers don't say whether a real film grows. No barrier in a layer has been checked against a measurement. Forty cases on layers were searched again, from another seed and with twice the effort. In r²SCAN+rVV10, 76 bound states moved by 0.06 eV on average (5% of the binding), and three were lower by 0.2 to 0.9 eV. 126 reactions' tops moved by 0.15 eV (13% of their mean distance from the gas's level): 12 were lower by 0.2 to 1.3 eV, and 14 higher by 0.2 to 1.0. So the fastest rate at 250 °C moved over a hundredfold on 17 of 75 faces. Both searches share their potentials and their rules for sites, and can miss the same path. These are calculated steps on ideal slabs, and no forecast of whether or where a film grows, even where the methods agree. A rule that we built on such steps called 22 of 50 published cases of selective deposition rightly (44%), where always saying “no selectivity” gets 25."], "members": [{"member": "Hf(NMe₂)₄ [tetrakis(dimethylamido)hafnium]", "note": "Hf(NMe₂)₄ → C₈H₂₃HfN₄* + H*, by C–H scission. Its product has a HfC₈H₂₃N₄ with no bond to the face or the layer. Whether that would stay wasn't calculated.", "r²SCAN+rVV10": -0.11, "rev-vdW-DF2": 0.1, "optB88-vdW": -0.33}, {"member": "HfCl₄ [hafnium tetrachloride]", "note": "HfCl₄ → HfCl₃* + Cl*. Its top is a constrained structure, and no saddle. Somewhere on its path inhibitors have moved across the face, with no barrier calculated for that.", "r²SCAN+rVV10": -0.65, "rev-vdW-DF2": -0.46, "optB88-vdW": -0.77}, {"member": "HfCp(NMe₂)₃ [(cyclopentadienyl)tris(dimethylamido)hafnium]", "note": "HfCp(NMe₂)₃ → C₁₁H₂₂HfN₃* + H*, by C–H scission. Its product has a HfC₁₁H₂₂N₃ with no bond to the face or the layer. Whether that would stay wasn't calculated.", "r²SCAN+rVV10": -0.04, "rev-vdW-DF2": 0.18, "optB88-vdW": -0.24}, {"member": "MoCl₅ [molybdenum pentachloride]", "note": "[O]* + MoCl₅ → Cl* + [O]MoCl₄, where the inhibitor's group is in square brackets.", "r²SCAN+rVV10": -1.59, "rev-vdW-DF2": -1.01, "optB88-vdW": -1.28}]}, {"quantity": "the whole precursor's adsorption energy on the layer with one molecule missing, in eV", "methods_and_checks": ["Plane-wave PAW DFT on slabs in the DFT code. Learned potentials proposed the structures, r²SCAN+rVV10 converged them, and any other method is a single point on those. Energies have no zero-point terms. Each member has the fastest of its searched reactions, by transition-state theory at 250 °C and 10 Pa, so the sort can change along the series. A product can fall back until its by-product leaves, or until a further step uses it up, which is assumed to take a second. An H atom that splits off an arriving molecule on a metal is assumed not to return. The layer is one packing in a small periodic cell, on an ideal slab, and a missing molecule repeats in every cell. A real layer has a range of gaps, and boundaries and dirt, and can spread aside to make room. A co-reactant can also change it, as by hydrolysing a silane's remaining ligands. So these numbers don't say whether a real film grows. No barrier in a layer has been checked against a measurement. Forty cases on layers were searched again, from another seed and with twice the effort. In r²SCAN+rVV10, 76 bound states moved by 0.06 eV on average (5% of the binding), and three were lower by 0.2 to 0.9 eV. 126 reactions' tops moved by 0.15 eV (13% of their mean distance from the gas's level): 12 were lower by 0.2 to 1.3 eV, and 14 higher by 0.2 to 1.0. So the fastest rate at 250 °C moved over a hundredfold on 17 of 75 faces. Both searches share their potentials and their rules for sites, and can miss the same path. These are calculated steps on ideal slabs, and no forecast of whether or where a film grows, even where the methods agree. A rule that we built on such steps called 22 of 50 published cases of selective deposition rightly (44%), where always saying “no selectivity” gets 25."], "members": [{"member": "Hf(NMe₂)₄ [tetrakis(dimethylamido)hafnium]", "r²SCAN+rVV10": -1.24, "rev-vdW-DF2": -1.09, "optB88-vdW": -1.52}, {"member": "HfCl₄ [hafnium tetrachloride]", "r²SCAN+rVV10": -2.08, "rev-vdW-DF2": -1.71, "optB88-vdW": -1.97}, {"member": "HfCp(NMe₂)₃ [(cyclopentadienyl)tris(dimethylamido)hafnium]", "r²SCAN+rVV10": -1.78, "rev-vdW-DF2": -1.39, "optB88-vdW": -1.57}, {"member": "MoCl₅ [molybdenum pentachloride]", "r²SCAN+rVV10": -3.51, "rev-vdW-DF2": -2.73, "optB88-vdW": -2.84}]}, {"quantity": "the energy of the fastest reaction's top on the layer with one molecule missing, from the reactants, in eV", "methods_and_checks": ["Plane-wave PAW DFT on slabs in the DFT code. Learned potentials proposed the structures, r²SCAN+rVV10 converged them, and any other method is a single point on those. Energies have no zero-point terms. Each member has the fastest of its searched reactions, by transition-state theory at 250 °C and 10 Pa, so the sort can change along the series. A product can fall back until its by-product leaves, or until a further step uses it up, which is assumed to take a second. An H atom that splits off an arriving molecule on a metal is assumed not to return. The layer is one packing in a small periodic cell, on an ideal slab, and a missing molecule repeats in every cell. A real layer has a range of gaps, and boundaries and dirt, and can spread aside to make room. A co-reactant can also change it, as by hydrolysing a silane's remaining ligands. So these numbers don't say whether a real film grows. No barrier in a layer has been checked against a measurement. Forty cases on layers were searched again, from another seed and with twice the effort. In r²SCAN+rVV10, 76 bound states moved by 0.06 eV on average (5% of the binding), and three were lower by 0.2 to 0.9 eV. 126 reactions' tops moved by 0.15 eV (13% of their mean distance from the gas's level): 12 were lower by 0.2 to 1.3 eV, and 14 higher by 0.2 to 1.0. So the fastest rate at 250 °C moved over a hundredfold on 17 of 75 faces. Both searches share their potentials and their rules for sites, and can miss the same path. These are calculated steps on ideal slabs, and no forecast of whether or where a film grows, even where the methods agree. A rule that we built on such steps called 22 of 50 published cases of selective deposition rightly (44%), where always saying “no selectivity” gets 25."], "members": [{"member": "Hf(NMe₂)₄ [tetrakis(dimethylamido)hafnium]", "note": "Hf(NMe₂)₄ → C₈H₂₃HfN₄* + H*, by C–H scission.", "r²SCAN+rVV10": -0.81, "rev-vdW-DF2": -0.62, "optB88-vdW": -1.03}, {"member": "HfCl₄ [hafnium tetrachloride]", "note": "HfCl₄ → HfCl₃* + Cl*. Its top is a constrained structure, and no saddle.", "r²SCAN+rVV10": -2.29, "rev-vdW-DF2": -1.9, "optB88-vdW": -2.1}, {"member": "HfCp(NMe₂)₃ [(cyclopentadienyl)tris(dimethylamido)hafnium]", "note": "HfCp(NMe₂)₃ → C₁₁H₂₂HfN₃* + H*, by C–H scission.", "r²SCAN+rVV10": -0.76, "rev-vdW-DF2": -0.47, "optB88-vdW": -0.78}, {"member": "MoCl₅ [molybdenum pentachloride]", "note": "No further reaction was searched, since in the learned potential the precursor reacts freely with the face itself. The products of scission of its Mo–Cl bond didn't keep their bonds as DFT relaxed them."}]}]}